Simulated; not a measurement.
{"formula": "Ni19Si12", "space_group": "C2", "property": "Bader charges", "method": {"name": "r²SCAN, with Bader's analysis of the density", "program": "our DFT code", "known_error": "In our tests on over 100 crystals, our DFT code's and VASP's mean charges of an element differed by 0.01 e in the median, and by about 0.3 e at most, in perchlorates, where our DFT code's match a calculation with all the electrons."}, "notes": ["Sites are numbered by element in the order of the structure's list, and are given only where an element's atoms differ by 0.05 e or more.", "A Bader charge is not an oxidation state: in a salt it's usually smaller, and in an alloy it also counts how the atoms share the space.", "Our own script averages the atoms' charges, and gives any maximum of the density on a bond between two like atoms of a non-metal or metalloid to those atoms.", "Electrons between the atoms, as in an electride, count as an atom's unless the density has a maximum there."], "values": {"mean_charges_e": {"Ni": -0.34, "Si": 0.54}, "charges_of_unlike_sites_e": {"Ni1": -0.38, "Ni2": -0.49, "Ni3": -0.27, "Ni4": -0.24, "Ni5": -0.28, "Ni6": -0.2, "Ni7": -0.51, "Ni8": -0.51, "Ni9": -0.23, "Ni10": -0.3, "Si1": 0.46, "Si2": 0.49, "Si3": 0.55, "Si4": 0.56, "Si5": 0.55, "Si6": 0.52, "Si7": 0.55}, "mean_basin_volumes_Å3": {"Ni": 11.2, "Si": 11.7}}, "structure": {"cell": {"a": 11.215, "b": 6.463, "c": 9.738, "beta": 90.32}, "sites": [["Ni", "2a", 0, 0, 0], ["Ni", "4c", 0.0013, 0.3194, 0.7641], ["Ni", "4c", 0.0042, 0.6599, 0.626], ["Ni", "4c", 0.0157, 0.6604, 0.8775], ["Ni", "4c", 0.1575, 0.1462, 0.6258], ["Ni", "4c", 0.1579, 0.1538, 0.3741], ["Ni", "4c", 0.1657, 0.8198, 0.2492], ["Ni", "4c", 0.1714, 0.4915, 0.4996], ["Ni", "4c", 0.1758, 0.1327, 0.8765], ["Ni", "4c", 0.1834, 0.1694, 0.1235], ["Si", "2a", 0, 0.3477, 0], ["Si", "2b", 0, 0.3035, 0.5], ["Si", "4c", 0.016, 0.9709, 0.7479], ["Si", "4c", 0.1478, 0.8387, 0.5022], ["Si", "4c", 0.168, 0.5151, 0.7466], ["Si", "4c", 0.1738, 0.8179, 0.0067], ["Si", "4c", 0.1798, 0.4718, 0.2535]], "relaxed_in": "r²SCAN", "starting_structure": "a guess, made by putting other elements into another crystal's structure, and relaxing or resizing it with learned potentials"}, "ground_state": {"method": "r²SCAN", "program": "our DFT code", "energy_above_hull_meV_per_atom": 35, "magnetic_order": "none"}, "run_times": {"this_property": ["Our DFT code, r²SCAN single point with Bader charges (31 atoms, 288 k-points): 2.8 min on 16 vCPUs (AMD EPYC)."]}}